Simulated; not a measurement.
{"film": "amorphous In–Ga–Zn oxide (In:Ga:Zn = 3:1:1)", "defect": "a doubly ionised oxygen vacancy", "series": "Oxygen vacancies in whole cells of amorphous In–Ga–Zn oxides, from film to film", "method": "Plane-wave PAW DFT in our DFT code, at the one k-point (¼, ¼, ¼) and at the film's own fixed lattice. r²SCAN found the structures, with the middle of a smooth cutoff at 330 eV in the searches and then at 540 eV. HSE06, DD-PBE0 and HISS are single points at those structures, at 510 eV. DD-PBE0 has 1/ε∞ = 0.26 of exact exchange, by the film's calculated ε∞, and HISS is a double range-separated hybrid. An even number of electrons was relaxed without spin, and then tested for a lower magnetic state in r²SCAN, but not in the hybrids. \"HSE06, relaxed\" has each structure converged again in HSE06. The search alone was at the k-point (½, ½, ½). A site is named by the metals about its O in the perfect film. A vacancy's site is the O's place that is left over when all O are matched to those by the least movement. The vacancy was relaxed at every O, and again with each near O halfway into it. Further starts came from a learned potential, which relaxed nine hard shakes at every O, and annealed the 16 lowest sites for 16 ps at up to 900 K. The neutral vacancy was relaxed at every O and about the lowest ionised forms, with metals drawn together, but had no anneal of its own, which may raise the level. A neutral form counts only if it keeps its electrons, though one that gives them to the conduction band may lie lower. A minimum or a hop wasn't kept if its atoms that move over 0.5 Å (16 or more, for a neutral form) form a chain across the cell, and so join their own images. A glass can relax for good when it's disturbed. So at low or limiting minima the defect was undone and the film relaxed, and any gain of over 0.05 eV was added back there, and at each minimum that is nearer to that film than to the first. That test can miss a gain, so a low site may still owe some of its depth to one. It can also find a gain that a form hadn't taken, which puts that form too high. A vacancy's O was put back in its own place and in other holes, 24 of them for the lowest sites. Hops between those minima were then tried in rounds, the likeliest to carry the flow first, by nudged elastic bands, and each saddle was converged and relaxed down both sides. It gets the lesser of their gains, and lies no lower than either. A converged elastic band also joins its own ends, at its top, and a low one that failed to was run longer, with twice the images. A band can step over a narrow saddle or a gain, or pass through a minimum or a hop that spans the cell, and so may join its ends too low. A minimum's chain across the cell was counted from the first film. But once the search had ended, up to two refused minima of charge +2 were tested further, if they lay over 0.05 eV under the lowest and had no chain as counted from a film that had relaxed for good. Each was kept if it stayed that low after more tests for a gain, and also after allowing for its change against plain vacancies in a cell four times as large. A gain that those tests found was also added back at any kept minimum that is nearer to its film than to every earlier one. The long-range barrier is the top of the lowest way that was found from a site to its own periodic image, over the cell's lowest site, without the zero-point energy. The diffusivity D is that of one defect in equilibrium on the whole periodic network, as the mean of three axes. The search aims at the lowest way in any direction, so D is often that of one channel, which repeats from cell to cell. Rates are from harmonic transition-state theory with quantum modes and no thermal expansion, times Skodje and Truhlar's tunnelling factor for a parabolic barrier. A prefactor is one saddle's rate divided by exp(−barrier/kT), so it includes the zero-point energy, which the barrier leaves out. Every method's rate has r²SCAN's prefactor, in which any other mode within 15 cm⁻¹ of zero counts as 15. The modes are the whole cell's, at the search's settings. A site's share of the time includes its vibrations' free energy, and a rate from the lowest site counts only for that site's share. Only the sites and saddles that matter most were converged at 540 eV, and have their own hybrids and modes. The rest keep the search's energies, moved as those moved on average, though a hybrid can reorder them by a few tenths of an eV. A linear fit of ours, of the hybrids' energies to interatomic distances, then picked any further minima of charge +2 that a hybrid might put under the lowest, and up to three of those were converged too. One was passed over if it lay in another relaxed film, or if its own or a neighbour's undoing showed a gain in r²SCAN, or by that fit one of over half its depth in a hybrid. No value is the fit's. It also picked saddles to converge, where their assumed heights made a hybrid's way across seem too low or too high. A step's free energy is never taken as lower than that of either end. Where unconverged minima more than halved D in that way, the weightiest were converged too. A missed hop would make D too low, and a missed deeper site too high. A real film also has rarer and deeper sites than one cell, and other defects that trap, so fewer defects should move more slowly there. A formation energy has the Fermi level at the same method's conduction edge, with the atoms at rest, counts O from ½O₂ and H from ½H₂, and has Kumagai and Oba's correction for a charge's images, as the mean over the cell's converged structures at that charge. The level is the Fermi level at which the lowest forms that were found at the two charges tie, wherever they lie in the cell. It's counted from that edge, so one in the gap is negative. D is the vacancy's, as the net flow of O that it carries, and not a tracer's. D at the edge is for the Fermi level at the conduction edge, if the ionised vacancy freely becomes the cell's lowest neutral one, which is assumed not to move. That one's hops would raise it, and a lower neutral form would lower it. It leaves out the charge +1, and the change in vibrations between those two. In, Ga and Zn count as bonded to O within 2.65, 2.35 and 2.5 Å, and to H within 2.45, 2.2 and 2.25. A bond to O is broken or made if it passes that by 0.15 Å on both sides.", "film's_making": "The film is modelled by 8 cubic, periodic and stoichiometric cells of 168 atoms, with no surface and no hydrogen of their own. A learned potential cooled each from a melt, at 10 K/ps from 1,900 to 700 K, at no pressure. r²SCAN relaxed the cells to zero pressure, though a cube keeps a shear stress of about 1 GPa, and aged them: it put a vacancy (neutral, and +2) or a proton at each O, or a hydride beside each metal atom, relaxed, undid that and relaxed again, and kept any form that was over 0.04 eV lower with no O–O or metal–metal bond. A wider search can still find lower ones. A sputtered or ALD film isn't made so, and its structure may differ.", "known_errors": "An ionised vacancy's change fills much of so small a cell, so one cell's figures are rough. In six cells of different compositions, r²SCAN's search went on with more starts at every O, about 65% more hops and a longer anneal at 1,000 K. That found a lower way across in three, by 0.10 to 0.32 eV, and moved the barrier by 0.13 eV (root mean square; 9%) and D at 300 °C by 0.9 of a decade. In 12 cells the lowest site and the two weightiest saddles were converged again in a cell eight times as large, in r²SCAN at the lower cutoff and with no new search. The heights of 19 saddles moved by 0.27 eV (root mean square; 19% of the mean barrier), and by up to 0.8, while 5 didn't converge. None of those cells was of lowered density. A minimum that is nearer to several relaxed films than to the first takes the greatest of their gains, which may be too much. At the search's own sites every method takes r²SCAN's gain, which the lowest has in about a third of the cells. Some of a site's depth in a hybrid may be a gain of the film's that r²SCAN lacks. The remaining tests were of single hops in such films. At the full cutoff and with opposite finite differences, 12 hops' r²SCAN prefactors moved by 0.08 of a decade (root mean square; 20%), but the harmonic approximation itself wasn't tested. At the same structures, 31 r²SCAN barriers differed in VASP by 0.05 eV (root mean square; 6%). Against the RPA at the same structures, 36 barriers of defects with H were on average 12% lower in r²SCAN, and 7 to 8% in HSE06 and DD-PBE0, while HISS's scattered by 12%. For 24 of bare vacancies, the root mean square difference was 5% in HSE06 and DD-PBE0, 10% in r²SCAN and 14% in HISS.", "lab_check": "We found no measured barrier or rate that is known to be this defect's, so these values are unchecked. Models of films' anneals and transistors' drift that were built on like calculations have missed their tests against measurements.", "cell": {"name": "cell 5", "atoms": "In42 Ga14 Zn14 O98", "side_Å": 13.07, "film's_density_g/cm³": 6.27, "defects_per_cm³": "4e+20"}, "search": "724 relaxations and 630 tried hops gave 486 minima and 349 saddles that were kept. Of those, 9 sites and 8 tops were converged at 540 eV and kept, which in r²SCAN at 300 °C have 96% of the defect's time and 68% of the resistance. The main ones are given.", "lowest_sites": [{"site": "O 121 (In3)", "film's_change": {"furthest_move": "In by 1.45 Å", "move_over_0.5_Å": "1 In and 1 Zn", "bonds_broken": "1 In–O", "bonds_made": "3 In–O, 1 Ga–O and 2 Zn–O"}, "over_the_lowest_eV": {"r²SCAN": 0.0, "HSE06": 0.1, "DD-PBE0": 0.11, "HISS": 0.22, "HSE06, relaxed": 0.09}, "share_of_the_defect's_time_in_r²SCAN": {"100 °C": "66%", "400 °C": "45%"}}, {"site": "O 151 (In2Ga)", "film's_change": {"furthest_move": "O by 1.11 Å", "move_over_0.5_Å": "4 O and 2 Ga", "bonds_broken": "2 In–O and 3 Ga–O", "bonds_made": "1 In–O and 3 Ga–O"}, "over_the_lowest_eV": {"r²SCAN": 0.04, "HSE06": 0.0, "DD-PBE0": 0.0, "HISS": 0.0, "HSE06, relaxed": 0.0}, "share_of_the_defect's_time_in_r²SCAN": {"100 °C": "1%", "400 °C": "2%"}}, {"site": "O 121 (In3)", "film's_change": {"furthest_move": "In by 1.42 Å", "move_over_0.5_Å": "1 In, 1 Ga, 6 O and 1 Zn", "bonds_broken": "3 In–O and 2 Ga–O", "bonds_made": "4 In–O, 2 Ga–O and 2 Zn–O"}, "over_the_lowest_eV": {"r²SCAN": 0.06, "HSE06": 0.22, "DD-PBE0": 0.24, "HISS": 0.46, "HSE06, relaxed": 0.19}, "share_of_the_defect's_time_in_r²SCAN": {"100 °C": "24%", "400 °C": "31%"}, "notes": ["Here or in a minimum beside it the film itself has relaxed for good, for which 0.17 eV, from the search, was added to every method's energy."]}, {"site": "O 155 (In3)", "film's_change": {"furthest_move": "O by 1.20 Å", "move_over_0.5_Å": "1 O and 1 In", "bonds_broken": "1 In–O and 1 Ga–O", "bonds_made": "3 In–O and 1 Zn–O"}, "over_the_lowest_eV": {"r²SCAN": 0.07, "HSE06": 0.06, "DD-PBE0": 0.05, "HISS": 0.0, "HSE06, relaxed": 0.06}, "share_of_the_defect's_time_in_r²SCAN": {"100 °C": "0%", "400 °C": "0%"}}], "lowest_way_across_in_r²SCAN": {"steps": 9, "sites": "O 151 (In2Ga), O 70 (In2Zn), O 155 (In3), O 91 (In3Ga), O 108 (In2Ga), O 151 (In2Ga)"}, "limiting_steps": [{"step": "O moves into the vacancy", "top": "a saddle", "sites": ["In3", "In3Ga"], "O_moves_Å": 3.23, "film's_change": {"furthest_move": "O by 3.23 Å", "move_over_0.5_Å": "4 O and 1 In", "bonds_broken": "3 In–O", "bonds_made": "4 In–O"}, "moving_O's_metals": "In at 2.02 Å (4 O), In at 2.13 Å (6 O), In at 2.27 Å (6 O)", "atoms_within_3.5_Å_of_the_moving_O_xyz": "O 0.00 0.00 0.00; In -0.39 1.92 -0.50; In -1.39 -1.61 0.18; In 1.24 -0.35 1.87; O 2.47 -0.69 0.22; O -0.29 -1.91 1.88; O -2.79 -0.15 0.81; In 1.89 -1.72 -1.43; O -1.77 1.51 -2.03; O -0.18 0.78 3.03; O -2.47 -1.41 -1.65; O -1.93 2.60 0.74; In -2.14 1.14 2.29", "imaginary_wavenumber_cm⁻¹": 28, "over_the_lowest_site_eV": {"r²SCAN": 0.85, "HSE06": 0.7, "DD-PBE0": 0.69, "HISS": 0.58, "HSE06, relaxed": 0.7}, "prefactor_from_r²SCAN's_lowest_site_THz": {"100 °C": 0.034, "200 °C": 0.05, "300 °C": 0.062, "400 °C": 0.07}, "share_of_the_network's_resistance_in_r²SCAN": {"100 °C": "65%", "400 °C": "23%"}}, {"step": "O moves into the vacancy", "top": "a saddle", "sites": ["In3Zn", "In2Ga"], "O_moves_Å": 2.05, "film's_change": {"furthest_move": "O by 2.05 Å", "move_over_0.5_Å": "3 O and 1 Zn", "bonds_broken": "2 In–O and 2 Zn–O", "bonds_made": "1 In–O and 1 Zn–O"}, "moving_O's_metals": "In at 2.09 Å (5 O), In at 2.11 Å (5 O), In at 2.61 Å (6 O)", "atoms_within_3.5_Å_of_the_moving_O_xyz": "O 0.00 0.00 0.00; In 1.77 -0.68 0.89; In -0.95 0.84 1.69; O -1.91 0.56 -1.68; In -0.41 -2.42 -0.90; O 1.81 -1.58 -1.12; O 0.40 -0.54 2.59; In 1.82 2.20 -0.83; Ga -2.99 -0.37 -0.47; O 2.84 1.10 0.55; O -2.91 0.24 1.21; In 1.22 -0.51 -2.90; O 1.27 1.49 -2.67; O -2.51 -2.18 -0.53; Zn -0.48 -2.47 2.29; O -0.51 -1.78 -2.92", "imaginary_wavenumber_cm⁻¹": 149, "over_the_lowest_site_eV": {"r²SCAN": 1.02, "HSE06": 1.01, "DD-PBE0": 1.02, "HISS": 1.14, "HSE06, relaxed": 1.01}, "prefactor_from_r²SCAN's_lowest_site_THz": {"100 °C": 0.79, "200 °C": 0.9, "300 °C": 0.96, "400 °C": 1.0}, "share_of_the_network's_resistance_in_r²SCAN": {"100 °C": "19%", "400 °C": "22%"}}, {"step": "O moves into the vacancy", "top": "a saddle", "sites": ["In2Ga2", "In3Zn"], "O_moves_Å": 2.12, "film's_change": {"furthest_move": "O by 2.12 Å", "move_over_0.5_Å": "3 O and 1 Zn", "bonds_broken": "1 In–O and 1 Zn–O", "bonds_made": "2 In–O and 2 Zn–O"}, "moving_O's_metals": "In at 2.08 Å (5 O), In at 2.12 Å (5 O), In at 2.59 Å (6 O)", "atoms_within_3.5_Å_of_the_moving_O_xyz": "O 0.00 0.00 0.00; In 1.79 -0.64 0.86; In -0.92 0.85 1.70; O -1.92 0.58 -1.64; In -0.40 -2.41 -0.86; O 1.82 -1.58 -1.11; O 0.41 -0.54 2.59; In 1.85 2.25 -0.81; Ga -2.98 -0.37 -0.43; O 2.87 1.15 0.56; O -2.89 0.24 1.25; In 1.26 -0.50 -2.86; O 1.30 1.51 -2.64; O -2.50 -2.17 -0.50; O -0.48 -1.76 -2.89; Zn -0.42 -2.47 2.33", "imaginary_wavenumber_cm⁻¹": 144, "over_the_lowest_site_eV": {"r²SCAN": 1.07, "HSE06": 1.05, "DD-PBE0": 1.06, "HISS": 1.15, "HSE06, relaxed": 1.06}, "prefactor_from_r²SCAN's_lowest_site_THz": {"100 °C": 0.4, "200 °C": 0.46, "300 °C": 0.51, "400 °C": 0.53}, "share_of_the_network's_resistance_in_r²SCAN": {"100 °C": "2%", "400 °C": "4%"}}, {"step": "O moves into the vacancy", "top": "a saddle", "sites": ["In3", "In2Zn"], "O_moves_Å": 1.75, "film's_change": {"furthest_move": "O by 1.75 Å", "move_over_0.5_Å": "2 O and 1 Zn", "bonds_broken": "1 Zn–O", "bonds_made": "2 In–O"}, "moving_O's_metals": "In at 2.07 Å (5 O), In at 2.08 Å (5 O)", "atoms_within_3.5_Å_of_the_moving_O_xyz": "O 0.00 0.00 0.00; In -1.12 -1.16 1.30; In 0.83 -0.57 -1.83; Zn -1.45 1.92 0.87; O -0.98 0.78 2.38; Ga 0.92 0.41 2.55; O 0.76 -1.45 2.37; O -1.94 -2.14 -0.36; O 1.85 1.28 -1.90; O -0.11 3.21 0.54; In 2.23 -2.20 0.90; O 2.11 1.64 1.96; O -0.85 -0.43 -3.19; O 2.70 -1.85 -1.12", "imaginary_wavenumber_cm⁻¹": 116, "over_the_lowest_site_eV": {"r²SCAN": 0.81, "HSE06": 0.91, "DD-PBE0": 0.92, "HISS": 1.1, "HSE06, relaxed": 0.9}, "prefactor_from_r²SCAN's_lowest_site_THz": {"100 °C": 0.61, "200 °C": 0.65, "300 °C": 0.67, "400 °C": 0.68}, "share_of_the_network's_resistance_in_r²SCAN": {"100 °C": "1%", "400 °C": "3%"}, "sets_the_barrier_in": ["HSE06", "DD-PBE0", "HISS", "HSE06, relaxed"]}, {"step": "O moves into the vacancy", "top": "a saddle", "sites": ["In2Ga", "In2Ga"], "O_moves_Å": 1.86, "film's_change": {"furthest_move": "O by 1.86 Å", "move_over_0.5_Å": "5 O, 1 Zn and 1 Ga", "bonds_broken": "2 In–O, 1 Ga–O and 1 Zn–O", "bonds_made": "2 Ga–O"}, "moving_O's_metals": "Ga at 1.85 Å (5 O), Ga at 1.85 Å (5 O), In at 2.05 Å (5 O)", "atoms_within_3.5_Å_of_the_moving_O_xyz": "O 0.00 0.00 0.00; Ga -1.18 -1.22 0.74; Ga 0.56 0.69 -1.62; In 0.27 1.46 1.42; O 1.32 2.18 -0.30; O 0.31 -2.58 0.28; O -1.44 0.03 2.23; O -0.52 -0.42 -2.67; O -2.22 -1.82 -0.65; O 2.29 -0.02 -1.88; In 2.21 -1.87 -0.72; O 1.68 1.15 2.80", "imaginary_wavenumber_cm⁻¹": 51, "over_the_lowest_site_eV": {"r²SCAN": 0.87, "HSE06": 0.77, "DD-PBE0": 0.77, "HISS": 0.74, "HSE06, relaxed": 0.77}, "prefactor_from_r²SCAN's_lowest_site_THz": {"100 °C": 6.1, "200 °C": 7.7, "300 °C": 8.9, "400 °C": 9.6}, "share_of_the_network's_resistance_in_r²SCAN": {"100 °C": "1%", "400 °C": "1%"}, "sets_the_barrier_in": ["r²SCAN"]}], "long-range_barrier_eV": {"r²SCAN": 0.87, "HSE06": 0.91, "DD-PBE0": 0.92, "HISS": 1.1, "HSE06, relaxed": 0.9}, "its_range_across_methods": {"eV": 0.23, "percent_of_their_mean": 24}, "that_barrier_plus_the_lowest_site's_formation_energy_eV": {"r²SCAN": 2.8, "HSE06": 2.97, "DD-PBE0": 3.68, "HISS": 4.18, "HSE06, relaxed": 3.01}, "plainly_relaxed_vacancies_over_the_lowest_site_in_r²SCAN_eV": {"least": 0.07, "median": 1.2}, "level_(+2/0)_between_the_lowest_forms,_from_the_conduction_edge_eV": {"r²SCAN": 0.35, "HSE06": 0.17, "DD-PBE0": -0.18, "HISS": -0.18, "HSE06, relaxed": 0.14}, "diffusivity": {"100 °C": {"log10_of_D_in_cm²/s": {"r²SCAN": -15.3, "HSE06": -13.9, "DD-PBE0": -14.0, "HISS": -15.8, "HSE06, relaxed": -13.8}, "range_in_decades": 2.0, "log10_of_D_at_the_edge": {"r²SCAN": -15.3, "HSE06": -13.9, "DD-PBE0": -18.3, "HISS": -20.0, "HSE06, relaxed": -13.8}}, "200 °C": {"log10_of_D_in_cm²/s": {"r²SCAN": -12.7, "HSE06": -11.5, "DD-PBE0": -11.5, "HISS": -12.7, "HSE06, relaxed": -11.4}, "range_in_decades": 1.3, "log10_of_D_at_the_edge": {"r²SCAN": -12.7, "HSE06": -11.5, "DD-PBE0": -14.7, "HISS": -15.8, "HSE06, relaxed": -11.4}}, "300 °C": {"log10_of_D_in_cm²/s": {"r²SCAN": -10.9, "HSE06": -9.9, "DD-PBE0": -10.0, "HISS": -10.8, "HSE06, relaxed": -9.9}, "range_in_decades": 1.1, "log10_of_D_at_the_edge": {"r²SCAN": -10.9, "HSE06": -9.9, "HSE06, relaxed": -9.9}}, "400 °C": {"log10_of_D_in_cm²/s": {"r²SCAN": -9.7, "HSE06": -8.9, "DD-PBE0": -8.9, "HISS": -9.4, "HSE06, relaxed": -8.8}, "range_in_decades": 0.9, "log10_of_D_at_the_edge": {"r²SCAN": -9.7, "HSE06": -8.9, "DD-PBE0": -10.7, "HISS": -11.2, "HSE06, relaxed": -8.8}}}, "Arrhenius_fit_of_D": {"activation_energy_eV": {"r²SCAN": 0.93, "HSE06": 0.84, "DD-PBE0": 0.85, "HISS": 1.07, "HSE06, relaxed": 0.83}, "log10_of_D0_in_cm²/s": {"r²SCAN": -2.7, "HSE06": -2.5, "DD-PBE0": -2.5, "HISS": -1.3, "HSE06, relaxed": -2.6}}, "notes": ["In the search, the defect was undone at 38 minima of charge +2, and gains of up to 0.44 eV were added back at 33 of all 486. Without that, r²SCAN's barrier in the search would be 0.98 eV and not 0.86.", "Of the minima that the fit picked, 2 were passed over for a likely gain of the film's, which wasn't added back."], "run_times": ["rough r²SCAN relaxations of a search, in our DFT code, 140 runs (168 atoms): 62 to 1,296 s each on 4 vCPUs (AMD EPYC, Intel Xeon).", "rough r²SCAN searches for saddles, from guesses or nudged elastic bands, with their descents, in our DFT code, 270 runs (167 atoms): 174 to 4,617 s each on 4 vCPUs (AMD EPYC, Intel Xeon).", "rough r²SCAN relaxations of a search, in our DFT code, 16 runs (168 atoms): 58 to 364 s each on 8 vCPUs (AMD EPYC, Intel Xeon).", "r²SCAN relaxation and single point, in our DFT code, 9 runs (167 atoms): 156 to 638 s each on 8 vCPUs (AMD EPYC, Intel Xeon).", "single points in HSE06, DD-PBE0, HISS, with the search for lower states, in our DFT code, 16 runs (167 atoms): 40 to 72 s each on one H100.", "HSE06 relaxation and single point, in our DFT code, 8 runs (167 atoms): 23 to 35 s each on one H100.", "the whole cell's rough r²SCAN force constants, by finite differences, in our DFT code, 9 runs (167 atoms): 6,008 to 42,766 s each on 4 vCPUs (AMD EPYC, Intel Xeon).", "HSE06 relaxation and single point, in our DFT code (167 atoms): 1,365 s on 16 vCPUs (Intel Xeon).", "the whole cell's rough r²SCAN force constants, by finite differences, in our DFT code, 8 runs (167 atoms): 143 to 282 s each on one H100.", "r²SCAN saddle search and single point, in our DFT code, 8 runs (167 atoms): 205 to 463 s each on 8 vCPUs (AMD EPYC, Intel Xeon).", "HSE06 saddle search and single point, in our DFT code, 7 runs (167 atoms): 29 to 43 s each on one H100.", "single points in HSE06, DD-PBE0, HISS, with the search for lower states, in our DFT code (167 atoms): 1,339 s on 16 vCPUs (Intel Xeon).", "HSE06 saddle search and single point, in our DFT code (167 atoms): 751 s on 16 vCPUs (AMD EPYC).", "the molecule O₂ in each method, in our DFT code (2 atoms): 46 s on one H200."]}